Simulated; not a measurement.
{"series": "Selective deposition: each precursor on a layer of SiMe₃(NMe₂) [(dimethylamino)trimethylsilane] on Si₀.₅Ge₀.₅(100), with OH on each dimer's Si and H on its Ge, on alternate sides of the row", "what_changes": "the precursor", "about": "These values are gathered from the members' own records, and the series may have further members that aren't given here. A pair of members is compared in the methods that have both. The methods disagree on it if two put it in opposite orders, each by more than any stated margin, and it's otherwise too close to tell if one is within that margin. Signs are counted likewise. A percentage is null where the mean size is within the margin. Agreement between methods doesn't show that they're right.", "quantities": [{"quantity": "the whole precursor's adsorption energy on the full layer, in eV", "methods_and_checks": ["Plane-wave PAW DFT on slabs in the DFT code. Learned potentials proposed the structures, r²SCAN+rVV10 converged them, and any other method is a single point on those. Energies have no zero-point terms. Each member has the fastest of its searched reactions, by transition-state theory at 250 °C and 10 Pa, so the sort can change along the series. A product can fall back until its by-product leaves, or until a further step uses it up, which is assumed to take a second. An H atom that splits off an arriving molecule on a metal is assumed not to return. The layer is one packing in a small periodic cell, on an ideal slab, and a missing molecule repeats in every cell. A real layer has a range of gaps, and boundaries and dirt, and can spread aside to make room. A co-reactant can also change it, as by hydrolysing a silane's remaining ligands. So these numbers don't say whether a real film grows. No barrier in a layer has been checked against a measurement. Forty cases on layers were searched again, from another seed and with twice the effort. In r²SCAN+rVV10, 76 bound states moved by 0.06 eV on average (5% of the binding), and three were lower by 0.2 to 0.9 eV. 126 reactions' tops moved by 0.15 eV (13% of their mean distance from the gas's level): 12 were lower by 0.2 to 1.3 eV, and 14 higher by 0.2 to 1.0. So the fastest rate at 250 °C moved over a hundredfold on 17 of 75 faces. Both searches share their potentials and their rules for sites, and can miss the same path. These are calculated steps on ideal slabs, and no forecast of whether or where a film grows, even where the methods agree. A rule that we built on such steps called 22 of 50 published cases of selective deposition rightly (44%), where always saying “no selectivity” gets 25."], "members": [{"member": "Hf(NMe₂)₄ [tetrakis(dimethylamido)hafnium]", "r²SCAN+rVV10": -0.62, "rev-vdW-DF2": -0.51, "optB88-vdW": -0.82, "HSE06-D3(BJ)": -0.62, "ωB97M-V": -0.71}, {"member": "HfCl₄ [hafnium tetrachloride]", "r²SCAN+rVV10": -0.36, "rev-vdW-DF2": -0.3, "optB88-vdW": -0.47, "HSE06-D3(BJ)": -0.43, "ωB97M-V": -0.41}, {"member": "MoCl₅ [molybdenum pentachloride]", "r²SCAN+rVV10": -0.75, "rev-vdW-DF2": -0.68, "optB88-vdW": -0.9, "HSE06-D3(BJ)": -0.69}, {"member": "MoO₂Cl₂ [dichlorodioxomolybdenum]", "r²SCAN+rVV10": -0.43, "rev-vdW-DF2": -0.36, "optB88-vdW": -0.54, "HSE06-D3(BJ)": -0.47}, {"member": "Ru(tmm)(CO)₃ [tricarbonyl(trimethylenemethane)ruthenium]", "r²SCAN+rVV10": -0.48, "rev-vdW-DF2": -0.41, "optB88-vdW": -0.62, "HSE06-D3(BJ)": -0.48, "ωB97M-V": -0.53}]}, {"quantity": "the energy of the fastest reaction's top on the full layer, from the reactants, in eV", "methods_and_checks": ["Plane-wave PAW DFT on slabs in the DFT code. Learned potentials proposed the structures, r²SCAN+rVV10 converged them, and any other method is a single point on those. Energies have no zero-point terms. Each member has the fastest of its searched reactions, by transition-state theory at 250 °C and 10 Pa, so the sort can change along the series. A product can fall back until its by-product leaves, or until a further step uses it up, which is assumed to take a second. An H atom that splits off an arriving molecule on a metal is assumed not to return. The layer is one packing in a small periodic cell, on an ideal slab, and a missing molecule repeats in every cell. A real layer has a range of gaps, and boundaries and dirt, and can spread aside to make room. A co-reactant can also change it, as by hydrolysing a silane's remaining ligands. So these numbers don't say whether a real film grows. No barrier in a layer has been checked against a measurement. Forty cases on layers were searched again, from another seed and with twice the effort. In r²SCAN+rVV10, 76 bound states moved by 0.06 eV on average (5% of the binding), and three were lower by 0.2 to 0.9 eV. 126 reactions' tops moved by 0.15 eV (13% of their mean distance from the gas's level): 12 were lower by 0.2 to 1.3 eV, and 14 higher by 0.2 to 1.0. So the fastest rate at 250 °C moved over a hundredfold on 17 of 75 faces. Both searches share their potentials and their rules for sites, and can miss the same path. These are calculated steps on ideal slabs, and no forecast of whether or where a film grows, even where the methods agree. A rule that we built on such steps called 22 of 50 published cases of selective deposition rightly (44%), where always saying “no selectivity” gets 25."], "members": [{"member": "Hf(NMe₂)₄ [tetrakis(dimethylamido)hafnium]", "note": "O–[C₃H₉Si]* + Hf(NMe₂)₄ → O–Hf(NMe₂)₃* + [C₃H₉Si]NMe₂, where the inhibitor's group is in square brackets. Its top is a constrained structure, and no saddle.", "r²SCAN+rVV10": 2.54, "rev-vdW-DF2": 2.81, "optB88-vdW": 2.45, "HSE06-D3(BJ)": 2.69, "ωB97M-V": 2.25}, {"member": "HfCl₄ [hafnium tetrachloride]", "note": "O–[C₃H₉Si]* + HfCl₄ → O–HfCl₃* + [C₃H₉Si]Cl, where the inhibitor's group is in square brackets.", "r²SCAN+rVV10": 2.31, "rev-vdW-DF2": 2.41, "optB88-vdW": 2.26, "HSE06-D3(BJ)": 2.17, "ωB97M-V": 2.07}, {"member": "MoCl₅ [molybdenum pentachloride]", "note": "O–[C₃H₉Si]* + MoCl₅ → O–MoCl₄* + [C₃H₉Si]Cl, where the inhibitor's group is in square brackets. Its top is a constrained structure, and no saddle.", "r²SCAN+rVV10": 3.06, "rev-vdW-DF2": 3.1, "optB88-vdW": 2.96, "HSE06-D3(BJ)": 2.98}, {"member": "MoO₂Cl₂ [dichlorodioxomolybdenum]", "note": "MoO₂Cl₂ → MoOCl₂(H)* + O*, with what it took from the face in brackets. Its top is a constrained structure, and no saddle. Somewhere on its path other bonds changed too, or an inhibitor was pushed up.", "r²SCAN+rVV10": 1.52, "rev-vdW-DF2": 1.61, "optB88-vdW": 1.42, "HSE06-D3(BJ)": 1.48}, {"member": "Ru(tmm)(CO)₃ [tricarbonyl(trimethylenemethane)ruthenium]", "note": "Ge–H* + Ru(tmm)(CO)₃ → Ge–Ru(CO)₃(tmm·H)*. Its top is a constrained structure, and no saddle.", "r²SCAN+rVV10": 4.13, "rev-vdW-DF2": 4.29, "optB88-vdW": 4.09, "HSE06-D3(BJ)": 4.08, "ωB97M-V": 3.98}]}, {"quantity": "the whole precursor's adsorption energy on the layer with one molecule missing, in eV", "methods_and_checks": ["Plane-wave PAW DFT on slabs in the DFT code. Learned potentials proposed the structures, r²SCAN+rVV10 converged them, and any other method is a single point on those. Energies have no zero-point terms. Each member has the fastest of its searched reactions, by transition-state theory at 250 °C and 10 Pa, so the sort can change along the series. A product can fall back until its by-product leaves, or until a further step uses it up, which is assumed to take a second. An H atom that splits off an arriving molecule on a metal is assumed not to return. The layer is one packing in a small periodic cell, on an ideal slab, and a missing molecule repeats in every cell. A real layer has a range of gaps, and boundaries and dirt, and can spread aside to make room. A co-reactant can also change it, as by hydrolysing a silane's remaining ligands. So these numbers don't say whether a real film grows. No barrier in a layer has been checked against a measurement. Forty cases on layers were searched again, from another seed and with twice the effort. In r²SCAN+rVV10, 76 bound states moved by 0.06 eV on average (5% of the binding), and three were lower by 0.2 to 0.9 eV. 126 reactions' tops moved by 0.15 eV (13% of their mean distance from the gas's level): 12 were lower by 0.2 to 1.3 eV, and 14 higher by 0.2 to 1.0. So the fastest rate at 250 °C moved over a hundredfold on 17 of 75 faces. Both searches share their potentials and their rules for sites, and can miss the same path. These are calculated steps on ideal slabs, and no forecast of whether or where a film grows, even where the methods agree. A rule that we built on such steps called 22 of 50 published cases of selective deposition rightly (44%), where always saying “no selectivity” gets 25."], "members": [{"member": "Hf(NMe₂)₄ [tetrakis(dimethylamido)hafnium]", "r²SCAN+rVV10": -0.79, "rev-vdW-DF2": -0.64, "optB88-vdW": -1.06, "HSE06-D3(BJ)": -0.85, "ωB97M-V": -0.96}, {"member": "HfCl₄ [hafnium tetrachloride]", "r²SCAN+rVV10": -1.1, "rev-vdW-DF2": -0.88, "optB88-vdW": -1.14, "HSE06-D3(BJ)": -1.27, "ωB97M-V": -1.34}, {"member": "MoCl₅ [molybdenum pentachloride]", "r²SCAN+rVV10": -1.12, "rev-vdW-DF2": -1.0, "optB88-vdW": -1.31, "HSE06-D3(BJ)": -1.13}, {"member": "MoO₂Cl₂ [dichlorodioxomolybdenum]", "r²SCAN+rVV10": -0.84, "rev-vdW-DF2": -0.66, "optB88-vdW": -0.88, "HSE06-D3(BJ)": -0.95}, {"member": "Ru(tmm)(CO)₃ [tricarbonyl(trimethylenemethane)ruthenium]", "r²SCAN+rVV10": -0.57, "rev-vdW-DF2": -0.46, "optB88-vdW": -0.74, "HSE06-D3(BJ)": -0.59}]}, {"quantity": "the energy of the fastest reaction's top on the layer with one molecule missing, from the reactants, in eV", "methods_and_checks": ["Plane-wave PAW DFT on slabs in the DFT code. Learned potentials proposed the structures, r²SCAN+rVV10 converged them, and any other method is a single point on those. Energies have no zero-point terms. Each member has the fastest of its searched reactions, by transition-state theory at 250 °C and 10 Pa, so the sort can change along the series. A product can fall back until its by-product leaves, or until a further step uses it up, which is assumed to take a second. An H atom that splits off an arriving molecule on a metal is assumed not to return. The layer is one packing in a small periodic cell, on an ideal slab, and a missing molecule repeats in every cell. A real layer has a range of gaps, and boundaries and dirt, and can spread aside to make room. A co-reactant can also change it, as by hydrolysing a silane's remaining ligands. So these numbers don't say whether a real film grows. No barrier in a layer has been checked against a measurement. Forty cases on layers were searched again, from another seed and with twice the effort. In r²SCAN+rVV10, 76 bound states moved by 0.06 eV on average (5% of the binding), and three were lower by 0.2 to 0.9 eV. 126 reactions' tops moved by 0.15 eV (13% of their mean distance from the gas's level): 12 were lower by 0.2 to 1.3 eV, and 14 higher by 0.2 to 1.0. So the fastest rate at 250 °C moved over a hundredfold on 17 of 75 faces. Both searches share their potentials and their rules for sites, and can miss the same path. These are calculated steps on ideal slabs, and no forecast of whether or where a film grows, even where the methods agree. A rule that we built on such steps called 22 of 50 published cases of selective deposition rightly (44%), where always saying “no selectivity” gets 25."], "members": [{"member": "Hf(NMe₂)₄ [tetrakis(dimethylamido)hafnium]", "note": "O–H* + Hf(NMe₂)₄ → O–Hf(NMe₂)₃* + HNMe₂. Its top is a constrained structure, and no saddle.", "r²SCAN+rVV10": -0.64, "rev-vdW-DF2": -0.45, "optB88-vdW": -0.9, "HSE06-D3(BJ)": -0.65, "ωB97M-V": -0.78}, {"member": "HfCl₄ [hafnium tetrachloride]", "note": "O–H* + HfCl₄ → O–HfCl₃* + HCl.", "r²SCAN+rVV10": -0.28, "rev-vdW-DF2": -0.15, "optB88-vdW": -0.41, "HSE06-D3(BJ)": -0.4, "ωB97M-V": -0.36}, {"member": "MoCl₅ [molybdenum pentachloride]", "note": "O–H* + MoCl₅ → O–MoCl₄* + HCl.", "r²SCAN+rVV10": -0.18, "rev-vdW-DF2": -0.04, "optB88-vdW": -0.33, "HSE06-D3(BJ)": -0.21}, {"member": "MoO₂Cl₂ [dichlorodioxomolybdenum]", "note": "O–H* + MoO₂Cl₂ → O–MoO₂Cl* + HCl.", "r²SCAN+rVV10": -0.12, "rev-vdW-DF2": -0.02, "optB88-vdW": -0.23, "HSE06-D3(BJ)": -0.21}, {"member": "Ru(tmm)(CO)₃ [tricarbonyl(trimethylenemethane)ruthenium]", "note": "O–H* + Ru(tmm)(CO)₃ → O–Ru(CO)₃(tmm·H)*.", "r²SCAN+rVV10": 0.91, "rev-vdW-DF2": 0.98, "optB88-vdW": 0.65, "HSE06-D3(BJ)": 1.0}]}]}